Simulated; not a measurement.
{"series": "Guests in MoP, between the sites", "what_changes": "the guest", "about": "These values are gathered from the members' own records, and the series may have further members that aren't given here. A pair of members is compared in the methods that have both. The methods disagree on it if two put it in opposite orders, each by more than any stated margin, and it's otherwise too close to tell if one is within that margin. Signs are counted likewise. A percentage is null where the mean size is within the margin. Agreement between methods doesn't show that they're right.", "quantities": [{"quantity": "the solution energy from the guest's element, in eV", "methods_and_checks": ["Calculated in the DFT code at 0 K, at r²SCAN's structures, which began from a learned potential's search. The other methods are single points. These solution energies haven't been checked against measurements."], "members": [{"member": "Li", "r²SCAN": 1.82, "PBEsol": 1.86, "RPBE": 1.88, "optB86b-vdW": 1.81}, {"member": "Be", "r²SCAN": 1.25, "PBEsol": 1.27, "RPBE": 1.23, "optB86b-vdW": 1.27}, {"member": "Na", "r²SCAN": 7.51, "PBEsol": 7.7, "RPBE": 7.63, "optB86b-vdW": 7.4}, {"member": "Mg", "r²SCAN": 5.83, "PBEsol": 6.02, "RPBE": 5.83, "optB86b-vdW": 5.75}, {"member": "Al", "r²SCAN": 4.56, "PBEsol": 4.77, "RPBE": 4.55, "optB86b-vdW": 4.59}, {"member": "Si", "r²SCAN": 4.69, "PBEsol": 4.64, "RPBE": 4.61, "optB86b-vdW": 4.75}, {"member": "Ti", "r²SCAN": 5.58, "PBEsol": 5.54, "RPBE": 5.46, "optB86b-vdW": 5.51}, {"member": "V", "r²SCAN": 5.03, "PBEsol": 5.13, "RPBE": 4.89, "optB86b-vdW": 4.95}, {"member": "Cr", "r²SCAN": 5.03, "PBEsol": 4.78, "RPBE": 4.61, "optB86b-vdW": 4.66}, {"member": "Mn", "r²SCAN": 4.1, "PBEsol": 3.79, "RPBE": 3.74, "optB86b-vdW": 3.74}, {"member": "Fe", "r²SCAN": 3.58, "PBEsol": 2.97, "RPBE": 3.1, "optB86b-vdW": 3.01}, {"member": "Co", "r²SCAN": 2.58, "PBEsol": 2.27, "RPBE": 2.37, "optB86b-vdW": 2.31}, {"member": "Ni", "r²SCAN": 2.1, "PBEsol": 2.05, "RPBE": 2.12, "optB86b-vdW": 2.09}, {"member": "Cu", "r²SCAN": 3.24, "PBEsol": 3.27, "RPBE": 3.32, "optB86b-vdW": 3.29}, {"member": "Zn", "r²SCAN": 4.48, "PBEsol": 4.55, "RPBE": 4.59, "optB86b-vdW": 4.54}, {"member": "Ga", "r²SCAN": 5.43, "PBEsol": 5.49, "RPBE": 5.5, "optB86b-vdW": 5.49}, {"member": "Ge", "note": "In its lowest form the guest has taken a host atom's site, and pushed that atom out.", "r²SCAN": 5.96, "PBEsol": 5.72, "RPBE": 5.61, "optB86b-vdW": 5.72}, {"member": "Nb", "note": "In its lowest form the guest has taken a host atom's site, and pushed that atom out.", "r²SCAN": 6.63, "PBEsol": 6.79, "RPBE": 6.3, "optB86b-vdW": 6.54}, {"member": "Ru", "r²SCAN": 5.55, "PBEsol": 5.6, "RPBE": 5.27, "optB86b-vdW": 5.47}, {"member": "Rh", "r²SCAN": 4.59, "PBEsol": 4.63, "RPBE": 4.4, "optB86b-vdW": 4.55}, {"member": "Pd", "r²SCAN": 5.12, "PBEsol": 5.04, "RPBE": 4.93, "optB86b-vdW": 5.0}, {"member": "Ag", "r²SCAN": 7.49, "PBEsol": 7.31, "RPBE": 7.27, "optB86b-vdW": 7.26}, {"member": "Cd", "note": "In its lowest form the guest has taken a host atom's site, and pushed that atom out.", "r²SCAN": 8.1, "PBEsol": 7.86, "RPBE": 7.74, "optB86b-vdW": 7.77}, {"member": "In", "note": "In its lowest form the guest has taken a host atom's site, and pushed that atom out.", "r²SCAN": 7.84, "PBEsol": 7.71, "RPBE": 7.59, "optB86b-vdW": 7.64}, {"member": "Sn", "note": "In its lowest form the guest has taken a host atom's site, and pushed that atom out.", "r²SCAN": 7.63, "PBEsol": 7.49, "RPBE": 7.29, "optB86b-vdW": 7.42}, {"member": "Sb", "note": "In its lowest form the guest has taken a host atom's site, and pushed that atom out.", "r²SCAN": 7.72, "PBEsol": 7.52, "RPBE": 7.34, "optB86b-vdW": 7.48}, {"member": "Ta", "note": "In its lowest form the guest has taken a host atom's site, and pushed that atom out.", "r²SCAN": 6.94, "PBEsol": 7.07, "RPBE": 6.59, "optB86b-vdW": 6.82}, {"member": "W", "note": "In its lowest form the guest has taken a host atom's site, and pushed that atom out.", "r²SCAN": 8.09, "PBEsol": 8.13, "RPBE": 7.66, "optB86b-vdW": 7.9}, {"member": "Re", "r²SCAN": 7.49, "PBEsol": 7.64, "RPBE": 7.15, "optB86b-vdW": 7.39}, {"member": "Os", "r²SCAN": 6.69, "PBEsol": 6.81, "RPBE": 6.37, "optB86b-vdW": 6.61}, {"member": "Ir", "r²SCAN": 5.53, "PBEsol": 5.66, "RPBE": 5.28, "optB86b-vdW": 5.51}, {"member": "Pt", "r²SCAN": 5.52, "PBEsol": 5.58, "RPBE": 5.29, "optB86b-vdW": 5.49}, {"member": "Au", "note": "In its lowest form the guest has taken a host atom's site, and pushed that atom out.", "r²SCAN": 7.34, "PBEsol": 7.11, "RPBE": 6.89, "optB86b-vdW": 7.03}], "agreement": {"margin": 0.05, "PBEsol against r²SCAN": {"on_each_member's_sign": {"agree": 33, "disagree": 0}, "on_each_pair's_order": {"agree": 501, "disagree": 8, "too_close_to_tell": 19}, "mean_difference": -0.0385, "mean_absolute_difference_as_percent_of_the_mean_size": 2.7, "mean_absolute_difference_in_changes_between_members_as_percent_of_their_mean_size": 9.5}, "RPBE against r²SCAN": {"on_each_member's_sign": {"agree": 33, "disagree": 0}, "on_each_pair's_order": {"agree": 499, "disagree": 8, "too_close_to_tell": 21}, "mean_difference": -0.201, "mean_absolute_difference_as_percent_of_the_mean_size": 4.2, "mean_absolute_difference_in_changes_between_members_as_percent_of_their_mean_size": 9.7}, "optB86b-vdW against r²SCAN": {"on_each_member's_sign": {"agree": 33, "disagree": 0}, "on_each_pair's_order": {"agree": 504, "disagree": 2, "too_close_to_tell": 22}, "mean_difference": -0.13, "mean_absolute_difference_as_percent_of_the_mean_size": 2.7, "mean_absolute_difference_in_changes_between_members_as_percent_of_their_mean_size": 7.7}}}, {"quantity": "the migration barrier as an interstitial, along the easiest direction, in eV", "methods_and_checks": ["Calculated in the DFT code at 0 K, at r²SCAN's structures, which began from a learned potential's search. The other methods are single points. Interstitials' barriers in compounds haven't been checked against measurements."], "members": [{"member": "Li", "r²SCAN": 2.26, "PBEsol": 2.2, "RPBE": 2.08, "optB86b-vdW": 2.13}, {"member": "Be", "r²SCAN": 2.08, "PBEsol": 1.95, "RPBE": 1.86, "optB86b-vdW": 1.89}, {"member": "Na", "r²SCAN": 0.87, "PBEsol": 0.76, "RPBE": 0.72, "optB86b-vdW": 0.83}, {"member": "Mg", "r²SCAN": 1.08, "PBEsol": 0.93, "RPBE": 0.91, "optB86b-vdW": 1.05}, {"member": "Al", "r²SCAN": 1.37, "PBEsol": 1.13, "RPBE": 1.18, "optB86b-vdW": 1.24}, {"member": "Si", "r²SCAN": 1.07, "PBEsol": 0.94, "RPBE": 0.84, "optB86b-vdW": 0.86}, {"member": "Ti", "r²SCAN": 0.69, "PBEsol": 0.73, "RPBE": 0.64, "optB86b-vdW": 0.7}, {"member": "V", "r²SCAN": 0.85, "PBEsol": 0.88, "RPBE": 0.8, "optB86b-vdW": 0.81}, {"member": "Cr", "r²SCAN": 1.02, "PBEsol": 1.09, "RPBE": 1.01, "optB86b-vdW": 1.02}, {"member": "Mn", "r²SCAN": 1.15, "PBEsol": 1.34, "RPBE": 1.16, "optB86b-vdW": 1.23}, {"member": "Fe", "r²SCAN": 1.52, "PBEsol": 1.69, "RPBE": 1.53, "optB86b-vdW": 1.59}, {"member": "Co", "r²SCAN": 1.97, "PBEsol": 1.89, "RPBE": 1.79, "optB86b-vdW": 1.82}, {"member": "Ni", "r²SCAN": 2.09, "PBEsol": 2.03, "RPBE": 1.91, "optB86b-vdW": 1.94}, {"member": "Cu", "r²SCAN": 2.07, "PBEsol": 2.02, "RPBE": 1.88, "optB86b-vdW": 1.92}, {"member": "Zn", "r²SCAN": 1.7, "PBEsol": 1.54, "RPBE": 1.46, "optB86b-vdW": 1.55}, {"member": "Ga", "r²SCAN": 0.93, "PBEsol": 0.81, "RPBE": 0.76, "optB86b-vdW": 0.85}, {"member": "Ge", "note": "In its lowest form the guest has taken a host atom's site, and pushed that atom out.", "r²SCAN": 1.39, "PBEsol": 1.43, "RPBE": 1.5, "optB86b-vdW": 1.49}, {"member": "Nb", "note": "In its lowest form the guest has taken a host atom's site, and pushed that atom out.", "r²SCAN": 1.45, "PBEsol": 1.32, "RPBE": 1.36, "optB86b-vdW": 1.35}, {"member": "Ru", "r²SCAN": 1.49, "PBEsol": 1.61, "RPBE": 1.45, "optB86b-vdW": 1.51}, {"member": "Rh", "r²SCAN": 1.9, "PBEsol": 1.86, "RPBE": 1.77, "optB86b-vdW": 1.79}, {"member": "Pd", "r²SCAN": 1.91, "PBEsol": 1.81, "RPBE": 1.77, "optB86b-vdW": 1.83}, {"member": "Ag", "r²SCAN": 0.92, "PBEsol": 0.85, "RPBE": 0.81, "optB86b-vdW": 0.93}, {"member": "Cd", "note": "In its lowest form the guest has taken a host atom's site, and pushed that atom out.", "r²SCAN": 1.12, "PBEsol": 1.21, "RPBE": 1.27, "optB86b-vdW": 1.22}, {"member": "In", "note": "In its lowest form the guest has taken a host atom's site, and pushed that atom out.", "r²SCAN": 2.14, "PBEsol": 2.26, "RPBE": 2.26, "optB86b-vdW": 2.21}, {"member": "Sn", "note": "In its lowest form the guest has taken a host atom's site, and pushed that atom out.", "r²SCAN": 3.11, "PBEsol": 3.24, "RPBE": 3.18, "optB86b-vdW": 3.17}, {"member": "Sb", "note": "In its lowest form the guest has taken a host atom's site, and pushed that atom out.", "r²SCAN": 3.95, "PBEsol": 3.96, "RPBE": 3.68, "optB86b-vdW": 3.81}, {"member": "Ta", "note": "In its lowest form the guest has taken a host atom's site, and pushed that atom out.", "r²SCAN": 1.37, "PBEsol": 1.3, "RPBE": 1.35, "optB86b-vdW": 1.32}, {"member": "W", "note": "In its lowest form the guest has taken a host atom's site, and pushed that atom out. Its own record lists a doubt.", "r²SCAN": 0.6, "PBEsol": 0.49, "RPBE": 0.62, "optB86b-vdW": 0.63}, {"member": "Re", "r²SCAN": 0.75, "PBEsol": 0.71, "RPBE": 0.67, "optB86b-vdW": 0.69}, {"member": "Os", "r²SCAN": 1.33, "PBEsol": 1.38, "RPBE": 1.27, "optB86b-vdW": 1.31}, {"member": "Ir", "r²SCAN": 2.03, "PBEsol": 1.94, "RPBE": 1.85, "optB86b-vdW": 1.88}, {"member": "Pt", "r²SCAN": 1.97, "PBEsol": 1.81, "RPBE": 1.81, "optB86b-vdW": 1.87}, {"member": "Au", "note": "In its lowest form the guest has taken a host atom's site, and pushed that atom out.", "r²SCAN": 1.18, "PBEsol": 1.21, "RPBE": 1.24, "optB86b-vdW": 1.28}], "agreement": {"margin": 0.05, "PBEsol against r²SCAN": {"on_each_member's_sign": {"agree": 33, "disagree": 0}, "on_each_pair's_order": {"agree": 477, "disagree": 10, "too_close_to_tell": 41}, "mean_difference": -0.0306, "mean_absolute_difference_as_percent_of_the_mean_size": 6.2, "mean_absolute_difference_in_changes_between_members_as_percent_of_their_mean_size": 16.2}, "RPBE against r²SCAN": {"on_each_member's_sign": {"agree": 33, "disagree": 0}, "on_each_pair's_order": {"agree": 474, "disagree": 6, "too_close_to_tell": 48}, "mean_difference": -0.0891, "mean_absolute_difference_as_percent_of_the_mean_size": 7.9, "mean_absolute_difference_in_changes_between_members_as_percent_of_their_mean_size": 17.1}, "optB86b-vdW against r²SCAN": {"on_each_member's_sign": {"agree": 33, "disagree": 0}, "on_each_pair's_order": {"agree": 477, "disagree": 3, "too_close_to_tell": 48}, "mean_difference": -0.0488, "mean_absolute_difference_as_percent_of_the_mean_size": 5.7, "mean_absolute_difference_in_changes_between_members_as_percent_of_their_mean_size": 14.2}}}]}